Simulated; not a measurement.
{"property": "cleavage with guests", "host": "GaN", "host_structure": "wurtzite", "plane": "(1 0 -1 0)", "guest": "Sn on Ga sites", "coverage": "1.51 per nm², which is 1 in 4 of the plane's own cells", "series": ["The cleavage of wurtzite GaN on (1 0 -1 0), with guests on Ga sites, 1 in 4 cells", "The cleavage of wurtzite GaN on (1 0 -1 0), with Sn on Ga sites"], "definition": "The guests lie in an ordered sheet at the cut. The work of separation is the energy to part the crystal at a cut, per unit area, and so is the sum of the two new faces' energies. The rigid one moves the two sides apart with no atom relaxed, and the traction is its slope with the opening. The relaxed work's change for each guest is the guest's energy on the new face less that in the crystal, which is the segregation energy in Rice and Wang's theory of embrittlement. A negative one weakens the crystal. The number of guests is fixed, as in a fast fracture, and every cell is neutral. The relaxed work takes them from their lowest form in the crystal to their lowest on a face, and the rigid one parts the crystal as it has relaxed around them. The rigid values are those of one cut. The cut one layer further along, or one that leaves the guests on the other half, can be weaker. Other defects of the same atoms in the crystal, such as an interstitial guest beside a vacancy, weren't searched, and may be lower. The z axis is the plane's normal, so a slab's upper face is (1 0 -1 0).", "method": "r²SCAN in VASP 6.6.1 (a patched build), on 64 sites that are 11.0 Å thick, in a cell of 8.22 × 8.22 Å at 78°, with about 12.5 Å of vacuum once they're apart. The learned potential PET-MAD ranked the plane's cuts, of which r²SCAN's lowest was taken, and searched the clean faces for a reconstruction in this cell. It then relaxed the guest from the faces' outermost Ga sites, and from each sort of Ga site in the crystal, in 87 relaxations. r²SCAN relaxed the lowest forms, and every value and structure here is DFT's. In the crystal the plane's lattice and the cell's lean were held, and its height relaxed on the coarser mesh, so the traction at no opening isn't quite zero. Moments were tried with the guest in the crystal and on a face. Proposed forms in which a layer peels off were left out, since in a metastable crystal they begin another phase. So were clean faces on which the search's heat or hard shakes had put an atom on another element's site, or sunk one metal below another, which takes diffusion. The slab's middle, with 16 of its atoms, was held as in the crystal. The rest was relaxed on 8 k-points, and the energy is on 15 k-points, with Gaussian smearing of 0.1 eV and, where its faces differ, a dipole correction. A relaxation had that only if the slab has a gap and its two vacuum levels differ by over 1 eV. The closed cell has the same points in the plane, and its cut was opened by lengthening its third vector, with fewer points along that as it opens. All values are from plane waves to 600 eV and the PAW datasets Ga_h, N_GW_new and Sn_d_GW. Stresses were corrected for the basis's Pulay stress. Moments, parallel on each face, were tried on the atoms that lose bonds, in the rigid cut and in any low slab with a gap under 0.6 eV. A magnetic state is given if it's over 4 meV lower, so where moments are just setting in, a traction can be too high by a few per cent of the peak. PBEsol and r²SCAN+rVV10 repeated the key energies, and the traction at r²SCAN's peak, as single points on its structures, strained to their own lattices, but for r²SCAN+rVV10, which is on r²SCAN's. HSE06 repeated the relaxed work on the unstrained structures and 4 k-points, with r²SCAN's change to the finer mesh added. The other functionals had the starting moments of r²SCAN's magnetic states, and tried no others. Bader's charges are from critic2. Neighbours are listed out to 2.38 Å, or to 1.22 times the nearest one's distance if that is more, and gaps are those on the k-mesh. There is no spin–orbit coupling, zero-point motion or temperature.", "known_errors": "Values of this sort haven't been checked against measurements. In a few tests, a finer k-mesh, a thicker slab or single points in a second code, our DFT code, moved a guest's change in the relaxed work by about 0.01 eV, or under 1% of its cell's work. A harder search of 9 random cases moved none by over 0.01 eV. Those forms are included, but a face, or a guest on a site, may have a lower one too. The changes in the rigid work and the traction depend far more on the guest's form, and on how it lies to the cut: with N in AlN, two equally low forms give the first as 0.0 and −1.0 eV. ", "doubts": ["Some of these results are doubtful; see the notes after them."], "change_in_the_relaxed_work_eV_per_guest": {"r2SCAN": -2.13, "PBEsol": -1.69, "r2SCAN+rVV10": -2.11, "HSE06": null}, "agreement_on_that_change": "The methods agree on the sign. They span 0.44 eV, or 22% of their mean size.", "change_in_the_relaxed_work_percent": {"r2SCAN": -13.9, "PBEsol": -11.5, "r2SCAN+rVV10": -12.4, "HSE06": null}, "change_in_the_rigid_work_eV_per_guest": {"r2SCAN": -1.93, "PBEsol": -1.56, "r2SCAN+rVV10": -1.91}, "change_in_the_peak_traction_percent": {"r2SCAN": -7.4, "PBEsol": -6.1, "r2SCAN+rVV10": -7.1}, "agreement_on_the_traction's_change": "The methods agree on the sign. They span 1.3 percentage points, or 19% of their mean size.", "relaxed_work_of_separation_J_per_m2": {"with_guests": {"r2SCAN": 3.2, "PBEsol": 3.14, "r2SCAN+rVV10": 3.62, "HSE06": null}, "clean": {"r2SCAN": 3.71, "PBEsol": 3.55, "r2SCAN+rVV10": 4.13, "HSE06": 3.58}}, "peak_traction_GPa": {"with_guests": {"r2SCAN": 34.6, "PBEsol": 33.8, "r2SCAN+rVV10": 35.8}, "clean": {"r2SCAN": 37.4, "PBEsol": 36.0, "r2SCAN+rVV10": 38.6}}, "cut": {"bonds_broken_in_the_cell": "8 Ga–N of 1.95 Å", "outermost_atoms": "4 Ga + 4 N on both faces", "gap_between_its_atomic_planes_ang": 1.84}, "perfect_crystal_r2SCAN": {"space_group": "P6_3mc (186)", "conventional_cell_to_which_the_indices_refer": {"a_ang": 3.187, "c_ang": 5.192, "gamma": 120.0}, "gap_eV": 2.31, "atoms": [{"element": "Ga", "neighbours_ang": "4 N at 1.950", "bader_charge_e": 1.63}, {"element": "N", "neighbours_ang": "4 Ga at 1.950", "bader_charge_e": -1.63}]}, "guest_in_the_crystal_r2SCAN": {"distance_from_the_cut's_middle_ang": 0.93, "neighbours_ang": "3 N at 2.068, 1 N at 2.078", "bader_charge_e": 1.92, "expansion_along_the_normal_ang": 0.09, "gap_eV": 0.0, "starts_on_the_coarser_mesh": [{"start": "one of the search's", "ended": "as the one given"}, {"start": "a shake of the best", "energy_eV": 0.0}], "structure": {"cell_ang": [[6.375, -5.192, 0.0], [6.375, 5.192, 0.0], [0.0, 0.0, 11.136]], "atoms_ang": ["Ga 0.000 -0.042 0.960", "N 0.000 -1.986 0.930", "Ga 1.598 -2.594 1.872", "N 1.605 -4.546 1.870", "Ga 1.592 0.001 3.721", "N 1.590 -1.954 3.710", "Ga 3.177 -2.596 4.638", "N 3.188 -4.551 4.640", "Ga 3.188 0.001 6.480", "N 3.176 -1.953 6.477", "Ga 4.763 -2.600 7.382", "N 4.778 -4.555 7.426", "Ga 4.762 0.050 9.258", "N 4.692 -1.915 9.221", "N 6.375 -4.666 10.210", "Ga 3.185 0.000 0.937", "N 3.190 -1.957 0.930", "Ga 4.759 -2.601 1.900", "N 4.786 -4.556 1.865", "Ga 4.780 0.000 3.719", "N 4.775 -1.956 3.728", "Ga 6.375 -2.596 4.643", "N 6.375 -4.550 4.648", "Ga 6.375 0.001 6.487", "N 6.375 -1.958 6.494", "Ga 7.987 -2.600 7.382", "N 7.972 -4.555 7.426", "Ga 7.988 0.050 9.258", "N 8.057 -1.915 9.221", "Ga 9.595 -2.600 10.224", "N 9.551 -4.551 10.219", "Ga 6.375 0.056 0.955", "N 6.375 -1.912 1.034", "Ga 7.991 -2.601 1.900", "N 7.964 -4.556 1.865", "Ga 7.969 0.000 3.719", "N 7.975 -1.956 3.728", "Ga 9.572 -2.596 4.638", "N 9.562 -4.551 4.640", "Ga 9.561 0.001 6.480", "N 9.573 -1.953 6.477", "Ga 11.159 -2.595 7.405", "N 11.155 -4.547 7.410", "Ga 11.128 -0.038 9.255", "N 11.162 -1.982 9.265", "Ga 12.750 -2.597 10.208", "N 12.750 -4.571 10.211", "Ga 9.564 0.000 0.937", "N 9.560 -1.957 0.930", "Ga 11.152 -2.594 1.872", "N 11.144 -4.546 1.870", "Ga 11.157 0.001 3.721", "N 11.160 -1.954 3.710", "Ga 12.750 -2.596 4.638", "N 12.750 -4.553 4.642", "Ga 12.750 0.000 6.493", "N 12.750 -1.953 6.485", "Ga 14.340 -2.595 7.405", "N 14.344 -4.547 7.410", "Ga 14.371 -0.038 9.255", "N 14.337 -1.982 9.265", "Ga 15.904 -2.600 10.224", "N 15.948 -4.551 10.219", "Sn 6.375 -2.588 10.215"]}}, "guest_on_a_face_r2SCAN": {"face": "upper", "height_over_the_host's_outermost_atom_ang": 0.37, "neighbours_ang": "1 N at 2.022, 2 N at 2.148", "bader_charge_e": 1.45, "moment_muB": 0.23, "slab_gap_eV": 0.79, "ionisation_energy_of_the_highest_filled_level_which_may_be_a_surface_state_eV": {"upper_face": 5.49, "lower_face": 5.58}, "moment_muB_per_cell": 1.0, "starts_on_the_coarser_mesh": [{"start": "one of the search's", "energy_eV": 1.23, "face": "upper", "height_over_the_host's_outermost_atom_ang": -0.83, "neighbours_ang": "2 N at 2.004, 1 N at 2.063, 1 N at 2.133"}, {"start": "one of the search's", "energy_eV": 0.2, "face": "upper", "height_over_the_host's_outermost_atom_ang": 0.39, "neighbours_ang": "1 N at 2.028, 2 N at 2.162"}, {"start": "a trial of moments", "energy_eV": 1.14, "face": "upper", "height_over_the_host's_outermost_atom_ang": -0.83, "neighbours_ang": "2 N at 1.995, 1 N at 2.072, 1 N at 2.127", "moment_muB": 0.01}, {"start": "a trial of moments", "ended": "as the one given"}, {"start": "a shake of the best", "energy_eV": 0.0}], "structure": {"cell_ang": [[6.375, -5.192, 0.0], [6.375, 5.192, 0.0], [0.0, 0.0, 21.7]], "atoms_ang": ["Ga 0.000 -0.170 6.526", "N 0.000 -1.966 6.284", "Ga 1.594 -2.587 7.081", "N 1.594 -4.538 7.156", "Ga 1.594 -0.026 9.058", "N 1.593 -1.971 9.023", "Ga 3.187 -2.597 9.930", "N 3.187 -4.552 9.930", "Ga 3.187 -0.001 11.771", "N 3.187 -1.956 11.771", "Ga 4.800 -2.619 12.673", "N 4.782 -4.564 12.674", "Ga 4.768 0.015 14.597", "N 4.757 -1.932 14.543", "N 6.375 -4.579 15.348", "Ga 3.187 -0.170 6.526", "N 3.187 -1.966 6.284", "Ga 4.781 -2.587 7.081", "N 4.781 -4.538 7.155", "Ga 4.781 -0.027 9.058", "N 4.781 -1.972 9.022", "Ga 6.375 -2.597 9.930", "N 6.375 -4.552 9.930", "Ga 6.375 -0.001 11.771", "N 6.375 -1.956 11.771", "Ga 7.950 -2.619 12.673", "N 7.968 -4.564 12.674", "Ga 7.982 0.015 14.597", "N 7.993 -1.932 14.543", "Ga 9.583 -2.750 15.163", "N 9.561 -4.546 15.418", "Ga 6.375 -0.170 6.526", "N 6.375 -1.966 6.283", "Ga 7.968 -2.587 7.081", "N 7.968 -4.538 7.155", "Ga 7.969 -0.027 9.058", "N 7.968 -1.972 9.022", "Ga 9.562 -2.597 9.930", "N 9.562 -4.552 9.930", "Ga 9.562 -0.001 11.771", "N 9.562 -1.956 11.771", "Ga 11.154 -2.617 12.635", "N 11.155 -4.561 12.672", "Ga 11.140 0.020 14.592", "N 11.168 -1.935 14.535", "Ga 12.750 -2.762 15.172", "N 12.750 -4.567 15.395", "Ga 9.562 -0.170 6.526", "N 9.562 -1.966 6.284", "Ga 11.156 -2.587 7.081", "N 11.156 -4.538 7.156", "Ga 11.156 -0.026 9.058", "N 11.156 -1.971 9.023", "Ga 12.750 -2.597 9.930", "N 12.750 -4.552 9.930", "Ga 12.750 -0.001 11.771", "N 12.750 -1.956 11.771", "Ga 14.345 -2.617 12.635", "N 14.344 -4.561 12.672", "Ga 14.359 0.020 14.592", "N 14.331 -1.935 14.535", "Ga 15.916 -2.750 15.163", "N 15.938 -4.546 15.418", "Sn 6.375 -2.605 15.785"]}}, "clean_slab_r2SCAN": {"slab_gap_eV": 1.92, "ionisation_energy_of_the_highest_filled_level_which_may_be_a_surface_state_eV": 5.81, "largest_move_from_the_crystal's_sites_ang": 0.32}, "rigid_opening_with_guests_r2SCAN": {"columns": ["opening_ang", "energy_J_per_m2", "traction_GPa", "gap_eV", "largest_moment_muB"], "rows": ["0 | 0.0 | 0.24 | 0.0 | –", "0.25 | 0.472 | 30.7 | 0.0 | –", "0.45 | 1.139 | 34.6 | 0.0 | –", "0.65 | 1.808 | 31.7 | 0.0 | 0.14", "0.9 | 2.522 | 25.2 | 0.0 | 0.2", "1.4 | 3.457 | 13.0 | 0.0 | 0.25", "2.2 | 4.052 | 3.9 | 0.0 | 0.26", "apart | 4.311 | – | 0.0 | 0.25"]}, "rigid_opening_clean_r2SCAN": {"columns": ["opening_ang", "energy_J_per_m2", "traction_GPa", "gap_eV"], "rows": ["0 | 0.0 | 0.19 | 2.31", "0.25 | 0.491 | 32.5 | 2.12", "0.45 | 1.204 | 37.4 | 1.92", "0.65 | 1.931 | 35.0 | 1.71", "0.9 | 2.73 | 28.5 | 1.45", "1.4 | 3.792 | 15.0 | 1.02", "2.2 | 4.479 | 4.8 | 0.72", "apart | 4.778 | – | 0.74"]}, "notes_on_the_results": {"doubts": ["HSE06 gave no result with the guests. One of its runs didn't converge, or ran out of time, from either of two starts."]}, "run_times": ["r²SCAN relaxation of the crystal, in VASP (4 atoms): 266 s on 16 vCPUs (AMD EPYC).", "a search of cuts and their faces on the learned potential PET-MAD (16 atoms): 116 s on 16 vCPUs (AMD EPYC).", "r²SCAN relaxation of a slab, in VASP (16 atoms): 957 s on 16 vCPUs (AMD EPYC).", "r²SCAN relaxation of a slab, from a shake, in VASP (16 atoms): 682 s on 16 vCPUs (AMD EPYC).", "a search of faces in a wider cell on the learned potential PET-MAD (64 atoms): 796 s on 16 vCPUs (AMD EPYC).", "r²SCAN relaxation of a slab, in VASP, 6 runs (64 atoms): 1,325 to 7,972 s each on 32 vCPUs (AMD EPYC, Intel Xeon).", "r²SCAN relaxation of a slab, from a shake, in VASP, 2 runs (64 atoms): 5,684 to 10,523 s each on 32 vCPUs (AMD EPYC).", "a search of a guest's sites on the learned potential PET-MAD (64 atoms): 441 s on 16 vCPUs (AMD EPYC).", "r²SCAN single point of the closed cell, in VASP, 5 runs (64 atoms): 309 to 1,560 s each on 32 vCPUs (AMD EPYC, Intel Xeon).", "r²SCAN single point of a slab, in VASP, 6 runs (64 atoms): 1,349 to 4,536 s each on 32 vCPUs (AMD EPYC, Intel Xeon).", "r²SCAN single point of a partly opened cut, in VASP, 12 runs (64 atoms): 931 to 6,202 s each on 32 vCPUs (AMD EPYC, Intel Xeon).", "PBEsol relaxation of the crystal, in VASP (4 atoms): 34 s on 16 vCPUs (AMD EPYC).", "PBEsol single point of the closed cell, in VASP, 2 runs (64 atoms): 658 to 873 s each on 32 vCPUs (AMD EPYC).", "PBEsol single point of a slab, in VASP, 4 runs (64 atoms): 1,044 to 2,574 s each on 32 vCPUs (AMD EPYC).", "PBEsol single point of a partly opened cut, in VASP, 2 runs (64 atoms): 614 to 955 s each on 32 vCPUs (AMD EPYC).", "r²SCAN+rVV10 single point of the closed cell, in VASP, 2 runs (64 atoms): 1,183 to 3,544 s each on 32 vCPUs (AMD EPYC).", "r²SCAN+rVV10 single point of a slab, in VASP, 4 runs (64 atoms): 1,398 to 4,842 s each on 32 vCPUs (AMD EPYC).", "r²SCAN+rVV10 single point of a partly opened cut, in VASP, 2 runs (64 atoms): 1,674 to 2,901 s each on 32 vCPUs (AMD EPYC, Intel Xeon).", "HSE06 single point of the closed cell, in VASP, 2 runs (64 atoms): 3,722 to 13,631 s each on 32 vCPUs (AMD EPYC).", "HSE06 single point of a slab, in VASP (64 atoms): 10,898 s on 32 vCPUs (AMD EPYC).", "r²SCAN trial of moments, in VASP, 2 runs (64 atoms): 1,424 to 4,865 s each on 32 vCPUs (AMD EPYC, Intel Xeon).", "r²SCAN relaxation of the crystal with its guest, in VASP (64 atoms): 2,831 s on 32 vCPUs (AMD EPYC).", "r²SCAN relaxation of the crystal with its guest, from a shake, in VASP (64 atoms): 4,561 s on 32 vCPUs (Intel Xeon).", "a single point, in VASP, with no result as it passed its time limit, 2 runs: 36,004 s each on 32 vCPUs (AMD EPYC)."]}